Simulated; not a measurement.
{"formula": "ScPt3Ge2", "space_group": "C2/m", "property": "Bader charges", "method": {"name": "r²SCAN, with Bader's analysis of the density", "program": "our DFT code", "known_error": "In our tests on over 100 crystals, our DFT code's and VASP's mean charges of an element differed by 0.01 e in the median, and by about 0.3 e at most, in perchlorates, where our DFT code's match a calculation with all the electrons."}, "notes": ["Sites are numbered by element in the order of the structure's list, and are given only where an element's atoms differ by 0.05 e or more.", "A Bader charge is not an oxidation state: in a salt it's usually smaller, and in an alloy it also counts how the atoms share the space.", "Our own script averages the atoms' charges, and gives any maximum of the density on a bond between two like atoms of a non-metal or metalloid to those atoms.", "Electrons between the atoms, as in an electride, count as an atom's unless the density has a maximum there.", "The values leave out spin–orbit coupling."], "values": {"mean_charges_e": {"Sc": 1.71, "Pt": -0.85, "Ge": 0.41}, "charges_of_unlike_sites_e": {"Sc1": 1.75, "Sc2": 1.69, "Pt1": -0.78, "Pt2": -0.76, "Pt3": -0.92, "Pt4": -0.89, "Pt5": -0.84, "Ge1": 0.53, "Ge2": 0.41, "Ge3": 0.29}, "mean_basin_volumes_Å3": {"Sc": 11.6, "Pt": 20.7, "Ge": 14.1}}, "structure": {"cell": {"a": 16.5, "b": 3.879, "c": 9.96, "beta": 106.24}, "sites": [["Sc", "2a", 0, 0, 0], ["Sc", "4i", 0.1486, 0, 0.6822], ["Pt", "2d", 0, 0.5, 0.5], ["Pt", "4i", 0.0377, 0, 0.3257], ["Pt", "4i", 0.2261, 0, 0.3808], ["Pt", "4i", 0.3223, 0, 0.0477], ["Pt", "4i", 0.3964, 0, 0.8248], ["Ge", "4i", 0.1956, 0, 0.1288], ["Ge", "4i", 0.361, 0, 0.5517], ["Ge", "4i", 0.4543, 0, 0.2197]], "relaxed_in": "r²SCAN", "starting_structure": "a guess, made by putting other elements into a known structure and scaling its cell"}, "ground_state": {"method": "r²SCAN", "program": "our DFT code", "energy_above_hull_meV_per_atom": 84, "magnetic_order": "none"}, "run_times": {"this_property": ["Our DFT code, r²SCAN single point with Bader charges (18 atoms, 375 k-points): 85 s on 16 vCPUs (Intel Xeon)."]}}